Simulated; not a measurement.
{"material": "amorphous Ge₂₂Si₁₅Se₆₃", "family": "chalcogenide glasses", "design": {"Ge": 22, "As": 0, "Sb": 0, "Si": 15, "Ga": 0, "chalcogens": {"Se": 100}}, "nominal_atomic_percent": {"Ge": 22, "Si": 15, "Se": 63.0}, "method": "One small cell of this glass, which a learned potential quenched from the melt. r²SCAN-D3 in the DFT code relaxed the atoms without spin, in a cell whose volume the potential had set, and HSE06 was run on the result. A gap lies between a cell's highest filled and lowest empty levels at Γ. The gap without tail states leaves about four orbitals per hundred atoms out of each band. The formation energy is from the elements' crystals, with no correction. The quench is many orders of magnitude faster than any real melt's, and the glass has no hydrogen or pores, so a deposited film may be denser or lighter. This composition may crystallise or unmix when it is really melted. In tests r²SCAN-D3 lowered the potential's resting cells by 20 to 75 meV/atom, so the potential's structures are approximate.", "check_against_measurements": "None of these values has been checked against measurements.", "atoms_in_the_cell": {"Ge": 18, "Se": 51, "Si": 12}, "shows_crystalline_order": false, "formation_energy_ev_per_atom": -0.278, "r2scan_gap_ev": 0.648, "r2scan_gap_without_tail_states_ev": 1.762, "hse06_gap_ev": 1.144, "hse06_gap_without_tail_states_ev": 2.295, "relaxation": {"converged": true, "steps": 23, "energy_change_ev": -2.059, "largest_force_left_ev_per_angstrom": 0.046}, "structure_from_the_learned_potential": {"cubic_cell_side_angstrom": 13.606, "positions_angstrom": {"Ge": [[10.999, 5.965, 0.001], [9.139, 12.944, 0.342], [10.822, 3.95, 3.068], [8.437, 5.368, 8.343], [6.633, 8.385, 7.103], [2.884, 0.327, 7.53], [10.609, 12.116, 12.089], [1.508, 13.031, 10.451], [6.307, 3.034, 3.653], [8.292, 4.531, 2.684], [13.007, 6.434, 11.978], [13.338, 3.75, 6.115], [11.008, 9.05, 9.926], [11.663, 4.23, 9.464], [13.138, 12.27, 11.92], [0.044, 6.936, 2.393], [7.335, 13.508, 11.17], [0.653, 10.873, 7.54]], "Se": [[9.447, 12.212, 2.586], [12.025, 5.234, 4.75], [0.43, 10.771, 0.029], [10.382, 3.273, 11.316], [3.153, 13.201, 12.189], [1.951, 0.69, 2.023], [10.855, 9.314, 5.854], [0.774, 9.336, 2.842], [2.59, 11.553, 8.784], [9.507, 13.166, 10.243], [8.221, 9.45, 8.581], [5.735, 12.516, 9.669], [7.597, 5.617, 10.536], [0.895, 1.957, 5.017], [5.392, 1.856, 1.745], [7.104, 9.78, 5.224], [6.964, 12.338, 13.201], [4.697, 2.708, 5.642], [3.517, 9.193, 11.876], [1.749, 4.907, 6.639], [10.123, 9.809, 12.08], [0.134, 4.637, 10.558], [12.182, 4.104, 1.085], [7.68, 6.834, 3.112], [6.96, 8.575, 13.333], [1.281, 6.822, 13.552], [4.483, 8.662, 8.065], [12.197, 11.217, 8.864], [4.472, 6.548, 1.001], [5.218, 0.75, 8.346], [4.296, 10.339, 1.708], [2.647, 3.148, 13.209], [8.278, 2.996, 8.234], [9.08, 1.692, 0.843], [1.016, 8.583, 7.013], [11.264, 1.672, 3.812], [13.399, 12.155, 5.728], [13.218, 0.943, 12.782], [9.493, 12.493, 6.479], [11.521, 7.791, 1.52], [7.755, 1.283, 4.561], [6.733, 2.182, 11.643], [2.782, 4.414, 3.004], [7.104, 6.126, 6.55], [1.663, 1.503, 9.308], [3.668, 7.511, 4.476], [0.059, 8.441, 10.706], [12.041, 2.606, 7.753], [10.71, 6.122, 8.314], [3.284, 10.892, 5.114], [7.771, 4.801, 0.293]], "Si": [[2.977, 9.402, 3.37], [9.326, 0.86, 2.944], [4.702, 8.662, 0.188], [2.632, 3.452, 5.091], [8.894, 10.276, 6.538], [1.815, 1.021, 13.365], [6.76, 6.718, 1.029], [3.237, 2.549, 1.734], [1.332, 8.939, 12.573], [3.148, 8.904, 6.218], [11.462, 11.37, 6.641], [8.251, 3.408, 10.468]]}}, "structure_relaxed_by_dft": {"cubic_cell_side_angstrom": 13.606, "positions_angstrom": {"Ge": [[11.034, 5.955, 0.508], [9.319, 12.774, 0.265], [10.783, 3.943, 3.427], [8.211, 5.338, 8.289], [6.593, 8.461, 7.064], [2.926, 0.45, 7.574], [10.745, 11.955, 11.981], [1.533, 13.073, 10.528], [6.379, 2.908, 3.38], [8.365, 4.66, 2.967], [12.394, 6.676, 12.015], [13.348, 3.683, 6.13], [11.785, 8.595, 10.392], [11.434, 4.27, 9.445], [13.258, 12.312, 12.067], [0.03, 6.953, 2.482], [7.373, 13.25, 11.014], [0.552, 10.929, 7.448]], "Se": [[9.678, 12.083, 2.537], [11.916, 5.278, 5.038], [0.4, 10.878, 0.264], [10.152, 3.122, 11.084], [3.184, 12.982, 12.278], [2.705, 0.761, 2.014], [10.794, 9.418, 5.547], [0.761, 9.323, 2.975], [2.477, 11.731, 8.669], [9.61, 13.052, 10.173], [8.338, 9.32, 8.412], [5.851, 12.129, 9.576], [7.185, 5.343, 10.435], [0.72, 2.035, 4.712], [5.58, 3.043, 1.164], [6.945, 9.881, 5.187], [7.095, 12.248, 13.134], [4.678, 2.767, 5.179], [3.594, 9.125, 12.17], [1.84, 4.788, 6.539], [10.375, 9.651, 12.136], [13.319, 4.847, 10.749], [11.97, 3.933, 1.363], [7.71, 6.934, 3.377], [7.135, 8.844, 0.03], [0.817, 6.996, 13.445], [4.495, 8.66, 8.159], [12.124, 11.235, 8.632], [4.815, 6.463, 0.986], [5.373, 0.158, 7.963], [4.451, 10.232, 2.062], [2.552, 3.106, 12.962], [8.147, 2.995, 7.92], [9.387, 1.519, 0.728], [0.983, 8.619, 7.046], [10.685, 1.724, 4.312], [13.39, 12.163, 5.542], [13.337, 0.831, 13.187], [9.425, 12.505, 6.402], [11.249, 7.645, 2.126], [7.148, 0.702, 3.806], [6.617, 1.894, 11.326], [2.501, 4.578, 2.754], [6.906, 6.151, 6.517], [1.698, 1.535, 9.508], [3.683, 7.492, 4.647], [0.611, 9.261, 10.552], [12.15, 2.612, 7.878], [10.42, 6.216, 8.501], [3.269, 10.921, 5.253], [8.47, 5.113, 0.495]], "Si": [[2.936, 9.377, 3.538], [9.236, 0.705, 2.847], [4.842, 8.681, 0.419], [2.512, 3.506, 4.757], [8.84, 10.271, 6.372], [1.995, 0.928, 13.438], [7.054, 6.899, 1.195], [3.334, 2.883, 1.468], [1.306, 9.158, 12.671], [3.147, 8.916, 6.344], [11.434, 11.419, 6.442], [8.037, 3.217, 10.199]]}}, "run_times": ["a learned potential's quench at 0.5 K/ps in LAMMPS, 4 melts to a run, 4 runs (400 atoms): 4,178 to 6,254 s each on 4 vCPUs (AMD EPYC, Intel Xeon).", "a learned potential's quench of 6 small cells in LAMMPS (81 atoms): 227 s on 4 vCPUs (AMD EPYC).", "r²SCAN-D3 relaxation, 6 runs (79 to 81 atoms): 141 to 461 s each on 16 vCPUs (AMD EPYC, Intel Xeon).", "r²SCAN-D3 single point, 6 runs (79 to 81 atoms): 10 to 40 s each on 16 vCPUs (AMD EPYC).", "HSE06 single point, 6 runs (79 to 81 atoms): 32 to 104 s each on 16 vCPUs (AMD EPYC, Intel Xeon)."]}